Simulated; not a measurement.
{"material": "P6₃/mcm Zr₅Al₃C(10-10) on Pm-3m Ca₃SnO(110)", "family": "metals on semiconductors and insulators", "design": {"substrate": "Ca3SnO", "film": "Zr5Al3C", "fit": 1}, "method": "One abrupt interface between two stoichiometric slabs in vacuum, at 0 K, with the film strained to the substrate. Each crystal was relaxed beforehand in r²SCAN+rVV10 in VASP. The learned potential PET-MAD ranked its faces and endings, and with D3 chose the arrangement, and but for a ferromagnet set the film's thinning and inner displacements and each slab's far face, which DFT holds as they are. r²SCAN+rVV10 in our DFT code (PAW, 480 eV, dipole correction) relaxed up to 6 Å on each side of the interface, and the same atoms of each slab alone, for up to three pairs of endings. The values are those of the pair with the highest work of separation less what its two cuts cost in the potential. Band edges are those of the unstrained bulk crystals in HSE06, plus any spin–orbit shift from r²SCAN in VASP, lined up by the atoms' potentials in each slab's middle, and followed to the interface along any field there.", "check_against_measurements": {"summary": "The barriers were compared with published measurements on 249 pairs, whatever face was measured and with a pair's two barriers related by its measured gap, and were 0.45 eV off for electrons and 0.53 for holes (root mean square), with the largest misses on wide gaps. Their differences between two substrates under one metal beat predicting none, though for electrons only narrowly without the gaps of over 5 eV, but those between two metals on one substrate didn't: they were 0.44 eV off against 0.38, though 70% of those measured at 0.2 eV or more had the right sign. The works were compared with those of 62 pairs, mostly from liquid drops on ceramics or glass and then raised by 28% (the median by which the solid metals' calculated surface energies exceed their liquids' measured surface tensions), and were 0.76 J/m² too high on average, most of all on nitrides, SiC and diamond, and their differences were worse than predicting none (1.04 against 0.54 J/m²). The dipole is unchecked. Where two metals' barriers were calculated to differ by 0.65 eV or more, the measured difference was typically a third of that, so a ranking of metals is the calculation's, and may not hold in real contacts. The 25 electron barriers that were calculated at 0.6 eV or less, with 1.5 eV or more for holes, were 0.5 eV too low on average. About a fifth of the library was added after this comparison: most of its magnets, ordered alloys and semimetals, every crystal of over 24 atoms, and those with Pr, Nd or a noble gas. Eleven electron barriers with those metals, seven of them Cr's, were then 0.77 eV off, or 0.43 without Cr on BN, which was 2.2 eV too low. Three more were stopped unfinished.", "properties": {"electron barrier": {"bar": "missed, with an error in a change of substrate of 0.63 eV, against a bar of 0.40 and 1.31 for predicting no change", "least_change_taken_as_resolved": "0.65 eV"}, "hole barrier": {"bar": "missed, with an error in a change of substrate of 0.80 eV, against a bar of 0.40 and 1.71 for predicting no change", "least_change_taken_as_resolved": "0.8 eV"}}, "failed": {"a barrier's change between two metals on one substrate": "an error of 0.44 eV, against a bar of 0.40 and 0.38 for predicting no change", "work of separation": "an error in a change of 1.04 J/m², against a bar of 0.45 and 0.54 for predicting no change"}}, "warnings": ["Nothing tests whether the two crystals would react, or whether this interface could be grown. Other faces, endings or oxygen contents can give very different values."], "caution": "Some of these results are doubtful; see the notes after them.", "substrate": {"formula": "Ca3SnO", "space_group": "Pm-3m", "lattice_lengths_A": [4.809, 4.809, 4.809], "face": "(110)", "cells_in_the_ending": 1, "outer_planes_before_relaxing": "Ca, CaSnO at 1.7 Å", "hse06_gap_eV": 0.24, "spin_orbit_coupling_included": true, "bare_ionisation_energy_eV": 1.86, "bare_electron_affinity_eV": 1.62}, "film": {"formula": "Zr5Al3C", "space_group": "P6_3/mcm", "lattice_lengths_A": [8.297, 8.297, 5.617], "face": "(10-10)", "cells_in_the_ending": 1, "outer_planes_before_relaxing": "Al₂, Zr₂ at 0.5 Å, Zr₂ at 1.3 Å, Zr₂Al₂C₂ at 2.9 Å", "bare_work_function_eV": 4.68}, "fit": "2 cells of Zr₅Al₃C(10-10) on 3 of Ca₃SnO(110), with [1-210] along [1-11], in 98.1 Å² and 177 atoms; the film is strained by +4.9% and +0.4% in the plane and −1.7% along its normal", "values": {"electron_barrier_eV": 0.34, "hole_barrier_eV": -0.09, "work_of_separation_J_per_m2": 1.36, "shortest_distance_across_A": 2.82, "interface_dipole_eV": 2.72}, "standard_errors": {"electron_barrier_eV": 0.2, "hole_barrier_eV": 0.2}, "definitions": {"electron_barrier_eV": "The substrate's conduction edge less the Fermi level.", "hole_barrier_eV": "The Fermi level less the substrate's valence edge.", "work_of_separation_J_per_m2": "The energy to part the interface into two relaxed slabs, with the film still strained.", "shortest_distance_across_A": "The shortest distance between an atom of the substrate and one of the film.", "interface_dipole_eV": "How far joining raises the film's levels against the substrate's, from where a common vacuum level puts them.", "standard_errors": "Rough allowances for tied endings, a field in a slab or charge in r²SCAN's bands. They aren't statistical, and leave out the method's own error."}, "search": ["the learned potential PET-MAD, with D3's dispersion, relaxed 32 placings, and has a work of separation of 1.48 J/m² for this one", "Ca₃SnO ends, before relaxing and in one cell of its face, in Ca, CaSnO at 1.7 Å", "Zr₅Al₃C ends, before relaxing and in one cell of its face, in Al₂, Zr₂ at 0.5 Å, Zr₂ at 1.3 Å, Zr₂Al₂C₂ at 2.9 Å"], "other_endings": [], "bonding": "shortest distance across 2.82 Å (Al–Sn, the film's atom first); contacts within 1.17 times their covalent radii and 0.7 Å of both atoms' shortest: Al–Sn 2.0 per nm² at 2.82–2.85 Å, Al–Ca 7.1 per nm² at 3.09–3.28 Å, Zr–Ca 9.2 per nm² at 3.14–3.88 Å, Zr–Sn 3.1 per nm² at 3.21–3.54 Å", "structure": {"cell_A": [[4.809, 6.801, 0.0], [-9.618, 6.801, 0.0], [0.0, 0.0, 51.2]], "symbols": "Ca Ca Sn O Ca Ca Ca Sn O Ca Ca Ca Sn O Ca Ca Ca Sn O Ca Ca Ca Sn O Ca Ca Ca Sn O Ca Ca Ca Sn O Ca Ca Ca Sn O Ca Ca Ca Sn O Ca Ca Ca Sn O Ca Ca Ca Sn O Ca Ca Ca Sn O Ca Ca Ca Sn O Ca Ca Ca Sn O Ca Ca Ca Sn O Ca Ca Ca Sn O Ca Ca Ca Sn O Ca Ca Ca Sn O Ca Ca Ca Sn O Ca Ca Ca Sn O Ca Ca Ca Sn O Ca Al Al Zr Zr Zr Zr Zr Zr Al Al C C Zr Zr Zr Zr Al Al Al Al Zr Zr Zr Zr Zr Zr Al Al C C Zr Zr Zr Zr Al Al Al Al Zr Zr Zr Zr Zr Zr Al Al C C Zr Zr Zr Zr Al Al Al Al Zr Zr Zr Zr Zr Zr Al Al C C Zr Zr Zr Zr Al Al", "substrate_atoms": 105, "positions_from_the_learned_potential_A": [[-7.22, 5.44, 6.83], [-4.81, 10.11, 8.13], [-4.81, 6.73, 8.23], [-2.41, 10.4, 8.18], [-2.41, 8.42, 9.67], [-2.41, 11.82, 10.01], [-4.81, 6.83, 11.57], [-4.81, 10.16, 11.59], [-2.41, 6.8, 11.6], [-2.4, 11.9, 13.26], [-2.4, 8.5, 13.26], [-4.81, 10.2, 14.96], [-4.81, 6.8, 14.96], [-2.4, 10.2, 14.96], [-2.4, 8.5, 16.66], [-2.4, 11.9, 16.66], [-4.81, 6.8, 18.36], [-4.81, 10.2, 18.36], [-2.4, 6.8, 18.36], [-7.21, 5.1, 20.06], [-2.4, 8.5, 20.06], [-4.81, 10.2, 21.76], [-4.81, 6.8, 21.76], [-2.4, 10.2, 21.76], [-2.4, 8.5, 23.46], [-2.4, 11.9, 23.46], [-4.84, 6.79, 25.17], [-4.85, 10.15, 25.15], [-2.44, 6.79, 25.13], [-2.52, 11.78, 26.84], [-2.45, 8.41, 27.02], [-5.02, 9.97, 28.87], [-5.08, 6.63, 29.0], [-2.75, 10.15, 28.28], [-2.39, 11.2, 30.08], [2.4, 5.44, 6.83], [-0.0, 3.31, 8.13], [-4.81, 13.53, 8.23], [2.4, 3.6, 8.18], [-7.21, 8.42, 9.67], [2.4, 5.02, 10.01], [-0.0, 0.03, 11.57], [-0.0, 3.36, 11.59], [-7.22, 6.8, 11.6], [2.4, 5.1, 13.26], [-7.21, 8.5, 13.26], [0.0, 3.4, 14.96], [0.0, 0.0, 14.96], [2.4, 3.4, 14.96], [-7.21, 8.5, 16.66], [2.4, 5.1, 16.66], [0.0, 0.0, 18.36], [-0.0, 3.4, 18.36], [-7.21, 6.8, 18.36], [2.4, 5.1, 20.06], [-7.21, 8.5, 20.06], [-0.0, 3.4, 21.76], [0.0, 0.0, 21.76], [2.4, 3.4, 21.76], [-7.21, 8.5, 23.46], [2.4, 5.1, 23.46], [-4.79, 13.58, 25.09], [0.02, 3.31, 25.12], [-7.24, 6.78, 25.23], [2.35, 4.98, 26.68], [-7.26, 8.44, 27.07], [0.01, 3.31, 28.78], [-9.39, 6.85, 29.11], [2.36, 3.57, 28.4], [2.27, 5.4, 29.86], [-2.41, 5.44, 6.83], [-0.0, 10.11, 8.13], [-0.0, 6.73, 8.23], [-2.41, 3.6, 8.18], [2.4, 8.42, 9.67], [-2.41, 5.02, 10.01], [-0.0, 6.83, 11.57], [-0.0, 10.16, 11.59], [2.4, 6.8, 11.6], [-2.4, 5.1, 13.26], [-2.4, 1.7, 13.26], [0.0, 10.2, 14.96], [0.0, 6.8, 14.96], [-2.4, 3.4, 14.96], [-2.4, 1.7, 16.66], [-2.4, 5.1, 16.66], [0.0, 6.8, 18.36], [-4.81, 3.4, 18.36], [2.4, 6.8, 18.36], [-2.4, 5.1, 20.06], [-2.4, 1.7, 20.06], [-4.81, 3.4, 21.76], [0.0, 6.8, 21.76], [-2.4, 3.4, 21.76], [-2.4, 1.7, 23.46], [-2.4, 5.1, 23.46], [0.02, 6.92, 25.13], [-4.81, 3.44, 25.16], [2.46, 6.8, 25.14], [-2.26, 5.0, 26.66], [-2.26, 1.63, 26.99], [-4.47, 3.23, 28.68], [0.06, 6.86, 28.32], [-2.28, 3.57, 28.36], [-2.2, 5.52, 29.88], [-2.65, 5.57, 44.37], [2.49, 7.93, 44.37], [2.34, 5.05, 43.88], [-0.08, 6.75, 43.7], [-0.74, 3.24, 43.06], [-4.21, 3.44, 43.06], [-2.6, 5.71, 41.54], [2.46, 7.77, 41.55], [-0.89, 8.33, 41.51], [0.75, 5.15, 41.51], [-0.07, 1.64, 41.52], [-2.48, 3.34, 41.52], [-4.2, 3.46, 39.94], [-0.74, 3.23, 39.95], [2.33, 5.04, 39.13], [-0.07, 6.74, 39.25], [2.53, 7.94, 38.68], [-2.66, 5.55, 38.68], [-0.26, 8.95, 37.33], [0.12, 4.54, 37.34], [-0.07, 1.64, 36.89], [-2.48, 3.34, 36.77], [1.68, 6.63, 36.1], [-1.81, 6.86, 36.1], [-0.2, 9.12, 34.49], [0.06, 4.37, 34.56], [-3.31, 4.92, 34.53], [-1.57, 1.71, 34.5], [2.34, 5.04, 34.51], [-0.07, 6.74, 34.55], [-1.8, 6.82, 33.03], [1.62, 6.65, 33.01], [-0.11, 1.55, 31.95], [-2.5, 3.27, 32.41], [0.1, 4.41, 31.8], [-0.37, 9.0, 31.63], [-7.46, 8.97, 44.37], [-2.32, 11.34, 44.37], [-2.47, 8.45, 43.88], [-4.88, 10.15, 43.7], [-5.55, 6.64, 43.06], [-9.02, 6.84, 43.06], [-7.4, 9.11, 41.54], [-2.35, 11.17, 41.55], [-5.7, 11.73, 41.51], [-4.06, 8.55, 41.51], [-4.88, 5.04, 41.52], [-7.28, 6.74, 41.52], [-9.01, 6.86, 39.94], [-5.55, 6.63, 39.95], [-2.48, 8.44, 39.13], [-4.88, 10.15, 39.25], [-2.28, 11.34, 38.68], [-7.47, 8.95, 38.68], [-5.07, 12.35, 37.33], [-4.69, 7.94, 37.34], [-4.88, 5.04, 36.89], [-7.29, 6.74, 36.77], [-3.16, 10.06, 36.06], [-6.61, 10.23, 36.06], [-5.01, 12.51, 34.47], [-4.77, 7.78, 34.42], [-8.1, 8.27, 34.4], [-6.55, 5.29, 34.4], [-2.47, 8.44, 34.52], [-4.9, 10.13, 34.47], [-6.64, 10.27, 32.93], [-3.12, 10.02, 33.0], [-4.8, 5.07, 32.11], [-7.17, 7.01, 31.96], [-4.33, 7.91, 31.46], [-4.87, 12.24, 31.64]], "relaxed_positions_A": [[-7.22, 5.44, 6.83], [-4.81, 10.11, 8.13], [-4.81, 6.73, 8.23], [-2.41, 10.4, 8.18], [-2.41, 8.42, 9.67], [-2.41, 11.82, 10.01], [-4.81, 6.83, 11.57], [-4.81, 10.16, 11.59], [-2.41, 6.8, 11.6], [-2.4, 11.9, 13.26], [-2.4, 8.5, 13.26], [-4.81, 10.2, 14.96], [-4.81, 6.8, 14.96], [-2.4, 10.2, 14.96], [-2.4, 8.5, 16.66], [-2.4, 11.9, 16.66], [-4.81, 6.8, 18.36], [-4.81, 10.2, 18.36], [-2.4, 6.8, 18.36], [-7.21, 5.1, 20.06], [-2.4, 8.5, 20.06], [-4.81, 10.2, 21.76], [-4.81, 6.8, 21.76], [-2.4, 10.2, 21.76], [-2.4, 8.5, 23.46], [-2.4, 11.9, 23.46], [-4.84, 6.79, 25.16], [-4.86, 10.17, 25.16], [-2.44, 6.81, 25.11], [-2.51, 11.82, 26.91], [-2.41, 8.48, 26.95], [-5.07, 9.98, 28.82], [-5.17, 6.58, 29.19], [-2.83, 10.14, 28.27], [-2.4, 10.89, 30.18], [2.4, 5.44, 6.83], [-0.0, 3.31, 8.13], [-4.81, 13.53, 8.23], [2.4, 3.6, 8.18], [-7.21, 8.42, 9.67], [2.4, 5.02, 10.01], [-0.0, 0.03, 11.57], [-0.0, 3.36, 11.59], [-7.22, 6.8, 11.6], [2.4, 5.1, 13.26], [-7.21, 8.5, 13.26], [0.0, 3.4, 14.96], [0.0, 0.0, 14.96], [2.4, 3.4, 14.96], [-7.21, 8.5, 16.66], [2.4, 5.1, 16.66], [0.0, 0.0, 18.36], [0.0, 3.4, 18.36], [-7.21, 6.8, 18.36], [2.4, 5.1, 20.06], [-7.21, 8.5, 20.06], [0.0, 3.4, 21.76], [0.0, 0.0, 21.76], [2.4, 3.4, 21.76], [-7.21, 8.5, 23.46], [2.4, 5.1, 23.46], [-4.8, 13.58, 25.06], [0.02, 3.32, 25.11], [-7.24, 6.8, 25.24], [2.31, 5.0, 26.67], [-7.3, 8.48, 27.04], [-0.01, 3.32, 28.81], [-9.31, 6.86, 29.29], [2.34, 3.61, 28.4], [2.23, 5.52, 29.87], [-2.41, 5.44, 6.83], [-0.0, 10.11, 8.13], [-0.0, 6.73, 8.23], [-2.41, 3.6, 8.18], [2.4, 8.42, 9.67], [-2.41, 5.02, 10.01], [-0.0, 6.83, 11.57], [-0.0, 10.16, 11.59], [2.4, 6.8, 11.6], [-2.4, 5.1, 13.26], [-2.4, 1.7, 13.26], [0.0, 10.2, 14.96], [0.0, 6.8, 14.96], [-2.4, 3.4, 14.96], [-2.4, 1.7, 16.66], [-2.4, 5.1, 16.66], [0.0, 6.8, 18.36], [-4.81, 3.4, 18.36], [2.4, 6.8, 18.36], [-2.4, 5.1, 20.06], [-2.4, 1.7, 20.06], [-4.81, 3.4, 21.76], [0.0, 6.8, 21.76], [-2.4, 3.4, 21.76], [-2.4, 1.7, 23.46], [-2.4, 5.1, 23.46], [0.01, 6.91, 25.08], [-4.81, 3.45, 25.18], [2.46, 6.81, 25.11], [-2.24, 5.04, 26.69], [-2.28, 1.68, 26.92], [-4.36, 3.24, 28.76], [0.07, 6.86, 28.19], [-2.23, 3.58, 28.33], [-2.12, 5.77, 29.95], [-2.63, 5.54, 44.47], [2.52, 7.91, 44.48], [2.37, 5.03, 43.98], [-0.05, 6.73, 43.8], [-0.71, 3.22, 43.16], [-4.18, 3.42, 43.16], [-2.57, 5.69, 41.64], [2.49, 7.75, 41.65], [-0.86, 8.31, 41.61], [0.77, 5.13, 41.62], [-0.04, 1.62, 41.62], [-2.45, 3.32, 41.62], [-4.17, 3.43, 40.04], [-0.72, 3.21, 40.05], [2.36, 5.02, 39.23], [-0.04, 6.72, 39.35], [2.55, 7.92, 38.79], [-2.63, 5.53, 38.78], [-0.24, 8.93, 37.44], [0.14, 4.52, 37.44], [-0.04, 1.62, 36.99], [-2.45, 3.32, 36.87], [1.71, 6.61, 36.2], [-1.79, 6.84, 36.21], [-0.16, 9.08, 34.59], [0.08, 4.35, 34.64], [-3.27, 4.91, 34.63], [-1.6, 1.72, 34.6], [2.36, 5.01, 34.58], [-0.04, 6.71, 34.65], [-1.76, 6.79, 33.14], [1.64, 6.62, 33.11], [-0.08, 1.55, 32.11], [-2.46, 3.3, 32.44], [0.13, 4.41, 31.86], [-0.27, 8.92, 31.71], [-7.44, 8.94, 44.47], [-2.29, 11.31, 44.48], [-2.44, 8.43, 43.98], [-4.86, 10.13, 43.8], [-5.52, 6.62, 43.16], [-8.99, 6.82, 43.16], [-7.38, 9.09, 41.64], [-2.32, 11.15, 41.65], [-5.67, 11.71, 41.61], [-4.03, 8.53, 41.62], [-4.85, 5.02, 41.62], [-7.26, 6.72, 41.62], [-8.98, 6.83, 40.04], [-5.53, 6.61, 40.05], [-2.45, 8.42, 39.23], [-4.85, 10.12, 39.35], [-2.25, 11.32, 38.79], [-7.44, 8.93, 38.78], [-5.04, 12.33, 37.44], [-4.67, 7.92, 37.44], [-4.85, 5.02, 36.99], [-7.26, 6.72, 36.87], [-3.13, 10.04, 36.17], [-6.59, 10.22, 36.16], [-4.99, 12.51, 34.55], [-4.75, 7.77, 34.51], [-8.04, 8.25, 34.52], [-6.46, 5.23, 34.54], [-2.44, 8.43, 34.6], [-4.86, 10.13, 34.54], [-6.62, 10.25, 33.02], [-3.08, 10.01, 33.12], [-4.77, 5.04, 32.17], [-7.16, 6.85, 32.11], [-4.37, 7.92, 31.57], [-4.89, 12.21, 31.68]], "largest_force_eV_per_A": 0.075}, "notes_on_the_results": {"known_limit": "An outer plane is only partly filled on Ca₃SnO(110) (which keeps Ca of a plane of Ca₂). Such a face's bare levels may be far from a real surface's, and so may the line-up where the crystals hardly bond. The crystals have begun to react or mix, which the values include, where atoms have lost at least half of their shortest bonds to their own crystal and are bonded to the other: 1 Ca of Ca₃SnO (from O to Al). Against measurements of liquid metals on crystals with a gap, this method's works of separation did worse than predicting no change. They are those of ideal, clean faces, and can be many times the measured ones, above all on diamond, SiC and nitrides.", "warnings": ["r²SCAN all but closes Ca₃SnO's gap, so its edges are less sure.", "The Fermi level has reached r²SCAN's own valence band, whose carriers hold it back, so the barriers are less sure. The edges are read just behind the relaxed atoms.", "A negative barrier's size isn't reliable, since the edges were corrected after the charge had settled, and the k-mesh misses the band's extremum. It means that there is little or no barrier, and that the other is about the gap."]}, "run_times": ["structure search with the learned potential PET-MAD and D3 (177 atoms): 227 s on 16 vCPUs (AMD EPYC).", "r²SCAN+rVV10 potentials and edges of a bulk crystal in our DFT code (5 atoms): 4 s on 16 vCPUs (AMD EPYC).", "HSE06 band edges of a bulk crystal in our DFT code (5 atoms): 8 s on 16 vCPUs (AMD EPYC).", "r²SCAN+rVV10 relaxation of a slab in our DFT code, 3 runs (72 to 177 atoms): 61 to 687 s each on 16 vCPUs (AMD EPYC, Intel Xeon).", "r²SCAN+rVV10 single point of a slab in our DFT code (177 atoms): 289 s on 60 vCPUs (AMD EPYC).", "r²SCAN+rVV10 single point of a slab in our DFT code, 2 runs (72 to 105 atoms): 87 to 171 s each on 16 vCPUs (AMD EPYC)."]}